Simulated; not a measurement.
{"series": "The midpoint of the slip by 1/6[1 1 -2] on (1 1 1) in fcc Al(1−x)Ga(x)", "what_changes": "the composition", "about": "These values are gathered from the members' own records, and the series may have further members that aren't given here. A pair of members is compared in the methods that have both. The methods disagree on it if two put it in opposite orders, each by more than any stated margin, and it's otherwise too close to tell if one is within that margin. Signs are counted likewise. A percentage is null where the mean size is within the margin. Agreement between methods doesn't show that they're right.", "quantities": [{"quantity": "the fault's energy, in mJ/m²", "methods_and_checks": ["r²SCAN relaxed a member in the DFT code, with plane waves and PAW, and any other functional is a single point on that structure, scaled to its own volume but for HSE06 and TASK. The energy of slip hasn't been checked against measurements."], "members": [{"member": "x = 0", "r2SCAN": 209.0, "PBEsol": 162.0, "RPBE": 147.0}, {"member": "x = 0.083", "note": "Its 3 quasirandom cells span 0.2 mJ/m².", "r2SCAN": 186.0, "PBEsol": 144.0, "RPBE": 128.0}], "agreement": {"margin": 3.0, "all methods": {"on_each_member's_sign": {"agree": 2, "disagree": 0}, "on_each_pair's_order": {"agree": 1, "disagree": 0}}, "PBEsol against r2SCAN": {"on_each_member's_sign": {"agree": 2, "disagree": 0}, "on_each_pair's_order": {"agree": 1, "disagree": 0}, "mean_difference": -44.5, "mean_absolute_difference_as_percent_of_the_mean_size": 22.5, "mean_absolute_difference_in_changes_between_members_as_percent_of_their_mean_size": 21.7}, "RPBE against r2SCAN": {"on_each_member's_sign": {"agree": 2, "disagree": 0}, "on_each_pair's_order": {"agree": 1, "disagree": 0}, "mean_difference": -60.0, "mean_absolute_difference_as_percent_of_the_mean_size": 30.4, "mean_absolute_difference_in_changes_between_members_as_percent_of_their_mean_size": 17.4}}}]}